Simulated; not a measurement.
{"series": "Thermal ALD on C54-TiSi₂(111) with SiCl4 and then H2", "what_changes": "the metal's precursor", "about": "These values are gathered from the members' own records, and the series may have further members that aren't given here. A pair of members is compared in the methods that have both. The methods disagree on it if two put it in opposite orders, each by more than any stated margin, and it's otherwise too close to tell if one is within that margin. Signs are counted likewise. A percentage is null where the mean size is within the margin. Agreement between methods doesn't show that they're right.", "quantities": [{"quantity": "the lowest temperature at which the precursor by itself goes on depositing its metal, or a carbide, nitride, oxide or phosphide of it, in K", "methods_and_checks": ["Our own mean-field simulations of thermal ALD on one face of the film, every 25 °C from 50 to 650 °C, with rate constants from plane-wave DFT: rev-vdW-DF2's structures and vibrations, and each functional's single points. Doses are 10 Pa of the precursor for 2 s and 100 Pa of each co-reactant for 10 s. optB88-vdW is close kin to rev-vdW-DF2, and RPBE has no dispersion, which can give a molecule a false barrier to landing. The model has only the film's own surface and buries free carbon only where a quantity says so, so it can miss the decomposition that ends a real window. It assumes that by-products never return, so that an uphill cycle can run, that a dose of Si or B limits itself, and that just one layer of a compound film can react in a cycle, and mixes freely. It also assumes that H and a co-reactant's own species don't crowd the precursor's, though in DFT's layers they do. Many windows rest on that, so a note gives rev-vdW-DF2's value with shared crowding where it differs. Each cycle has its own list of steps, whose choice can change a carbon-bearing precursor's growth hundreds of times, and decide whether there is any. A full layer can jam, since a step's products need their whole size in it, which can give a false lack of growth. Growth can be very sensitive to those sizes: making one residue 7% smaller cut one cycle's a hundredfold, and giving fragments that differ only in H their own sizes, in place of one, moved some onsets by over 200 K, in several functionals alike. Growth counts as the film's where it's near its composition, the precursor doesn't go on depositing with its residues, and no one foreign solid stays favoured, with over one atom a nm² of its foreign elements on the face, through all the doses (in unlimited growth, the precursor's) of the last cycle, or of most of the last ones where they swing. One usually is after some dose, so a real film may be impure. Growth doesn't count as self-limited where a longer dose of the precursor, or of a co-reactant with Al or Zn, was found to raise the deposit steeply, to several layers. All four functionals put every checked deposition from a halide, a carbonyl or RuO4 too far uphill, by about half of its enthalpy's mean size, so a lack of growth, or etching, may be false even where they agree. This model missed our pass mark against published processes (70% of each outcome right, and temperatures within 50 K, better than guessing their median and 75% in order). So did an earlier version, whose cases guided its changes. It ran at its own doses, on flat faces, and is fitted to no case, but wasn't built blind to any. Growth counted, self-limited or not, at any temperature that the paper tried, unless one foreign solid stayed favoured. The figures are rev-vdW-DF2's. Its new cases are too few for a pass. Of 6 processes that grew the metal, it grew it in 3, but all of those are just old cases with one more dose. In 6 that grew an oxide or a nitride, it grew no metal, but nothing else either. For 7 precursors, its temperatures of decomposition were a mean 219 K from the published ones (42% of the absolute temperature; +162 K with its sign), or 120 K (23%; +40 K) if their carbon can become graphite, against 85 K for guessing their median. Many of the published ones are only upper bounds, and one is disputed. On the old cases, which are no test of the changes, it grew the metal in 19 of the 24 that did (RPBE in 4, and rev-vdW-DF2 in 2 if every adsorbate crowds every other), and wrongly in 3 of the 11 that didn't. It was off by 78 K (16%; +58 K) in 18 lowest reported temperatures of growth, against 47 K for guessing, and by 267 K (50%; +255 K) in 8 of decomposition, or 126 K (24%; +37 K) with graphite, against 86 K. Temperatures outside 50 to 650 °C count as those ends, and without graphite 9 of the 15 precursors didn't decompose below 650 °C. Most of the processes that grew the metal burn the ligands of Ru, Rh or Ir, and none confirms the model's growth from a chloride, or of a silicide or an aluminide. The model also missed our pass mark on published processes for Co, Cu, Ni, Pt, W and four nitrides, with no silicide or aluminide among them. They were listed beforehand, but the model was then changed after runs on closely related cycles, and a few weren't calculated. In rev-vdW-DF2 it grew the metal in 13 of 15 that did (7 if every adsorbate crowds every other, and 4 in RPBE), though two of those were only a Cu precursor's own decomposition. The count stayed at 13 until more of nitrogen's steps were added, which made it 14, but that came after these results had been seen, so the gain is no test. It grew the metal in just 2 of 12 more that had been set aside as poorer tests. It grew a conducting nitride in 2 of 10 that did, and only from 450 °C. Of 28 that gave an oxide, another nitride or nothing, it wrongly grew the conductor in 11 (4 with that crowding), and nothing in 14. With O₂ or O₃ as the only co-reactant, all 12 processes of Co, Cu, Ni and W really gave oxides, but it gave the metal in 7. It was off by a mean 122 K (23% of the absolute temperature; +89 K with its sign) in 11 lowest reported temperatures of growth, most of all on the nitrides, against 79 K for guessing their median. In 11 temperatures of decomposition, many only bounds and none on Cu or Ni, it was off by 264 K (51%; +264 K), or 135 K (26%; +84 K) with graphite, against 66 K. Those figures count as 650 °C the 2 that didn't grow below that, and the 7 that didn't decompose (1 with graphite)."], "members": [{"member": "Ti(C6H6)2", "note": "No temperature can be given in rev-vdW-DF2, r²SCAN+rVV10, optB88-vdW and RPBE. The precursor's carbon has no sink in the model's main runs, so any that stays shuts the face, and limits the growth by assumption. A lack of deposition by the precursor alone, or a window's upper end, is therefore no sign that it's stable. In the other limit, if its carbon can also become graphite with no barrier, which may be too easy, the precursor alone first goes on depositing at 425 °C in rev-vdW-DF2. Only bare C atoms and chains become graphite, so any other fragments can jam the face, and delay that by over 100 K. Near or below the simulated amounts of C*, DFT's layers rebuild the face or react, so their saturation is unsure, and a real face may go on reacting."}, {"member": "Ti(CH3)2Cp2", "note": "No temperature can be given in rev-vdW-DF2, r²SCAN+rVV10, optB88-vdW and RPBE. The precursor's carbon has no sink in the model's main runs, so any that stays shuts the face, and limits the growth by assumption. A lack of deposition by the precursor alone, or a window's upper end, is therefore no sign that it's stable. In the other limit, if its carbon can also become graphite with no barrier, which may be too easy, the precursor alone first goes on depositing at 475 °C in rev-vdW-DF2. Only bare C atoms and chains become graphite, so any other fragments can jam the face, and delay that by over 100 K."}, {"member": "Ti(CH3)Cl3", "note": "No temperature can be given in rev-vdW-DF2, r²SCAN+rVV10, optB88-vdW and RPBE. The precursor's carbon has no sink in the model's main runs, so any that stays shuts the face, and limits the growth by assumption. A lack of deposition by the precursor alone, or a window's upper end, is therefore no sign that it's stable. In the other limit, if its carbon can also become graphite with no barrier, which may be too easy, the precursor alone first goes on depositing at 200 °C in rev-vdW-DF2. Only bare C atoms and chains become graphite, so any other fragments can jam the face, and delay that by over 100 K. Near or below the simulated amounts of C*, DFT's layers rebuild the face or react, so their saturation is unsure, and a real face may go on reacting."}, {"member": "Ti(CH3CH(CH3)O)4", "note": "No temperature can be given in rev-vdW-DF2, r²SCAN+rVV10, optB88-vdW and RPBE. The precursor's carbon has no sink in the model's main runs, so any that stays shuts the face, and limits the growth by assumption. A lack of deposition by the precursor alone, or a window's upper end, is therefore no sign that it's stable. In the other limit, if its carbon can also become graphite with no barrier, which may be too easy, the precursor alone first goes on depositing at 650 °C in rev-vdW-DF2. Only bare C atoms and chains become graphite, so any other fragments can jam the face, and delay that by over 100 K. Near or below the simulated amounts of O*, DFT's layers rebuild the face or react, so their saturation is unsure, and a real face may go on reacting."}, {"member": "Ti(N(CH3)2)2Cl2", "note": "No temperature can be given in RPBE. Any metal from the precursor by itself grows at this compound face's rates, though it would soon cover the face, so such growth may be false. The precursor's carbon has no sink in the model's main runs, so any that stays shuts the face, and limits the growth by assumption. A lack of deposition by the precursor alone, or a window's upper end, is therefore no sign that it's stable. In the other limit, if its carbon can also become graphite with no barrier, which may be too easy, the precursor alone first goes on depositing at 225 °C in rev-vdW-DF2. Only bare C atoms and chains become graphite, so any other fragments can jam the face, and delay that by over 100 K. Near or below the simulated amounts of N*, DFT's layers rebuild the face or react, so their saturation is unsure, and a real face may go on reacting.", "rev-vdW-DF2": 523.0, "r²SCAN+rVV10": 573.0, "optB88-vdW": 548.0}, {"member": "Ti(N(CH3)2)3Cp", "note": "No temperature can be given in rev-vdW-DF2, r²SCAN+rVV10, optB88-vdW and RPBE. The precursor's carbon has no sink in the model's main runs, so any that stays shuts the face, and limits the growth by assumption. A lack of deposition by the precursor alone, or a window's upper end, is therefore no sign that it's stable. In the other limit, if its carbon can also become graphite with no barrier, which may be too easy, the precursor alone first goes on depositing at 575 °C in rev-vdW-DF2. Only bare C atoms and chains become graphite, so any other fragments can jam the face, and delay that by over 100 K."}, {"member": "Ti(N(CH3)2)4", "note": "No temperature can be given in RPBE. With shared crowding, 448 K. Any metal from the precursor by itself grows at this compound face's rates, though it would soon cover the face, so such growth may be false. The precursor's carbon has no sink in the model's main runs, so any that stays shuts the face, and limits the growth by assumption. A lack of deposition by the precursor alone, or a window's upper end, is therefore no sign that it's stable. In the other limit, if its carbon can also become graphite with no barrier, which may be too easy, the precursor alone first goes on depositing at 150 °C in rev-vdW-DF2. Only bare C atoms and chains become graphite, so any other fragments can jam the face, and delay that by over 100 K. Near or below the simulated amounts of N*, DFT's layers rebuild the face or react, so their saturation is unsure, and a real face may go on reacting.", "rev-vdW-DF2": 523.0, "r²SCAN+rVV10": 523.0}, {"member": "TiBr4"}, {"member": "TiCl4"}, {"member": "TiCpCl3", "note": "No temperature can be given in rev-vdW-DF2, r²SCAN+rVV10, optB88-vdW and RPBE. The precursor's carbon has no sink in the model's main runs, so any that stays shuts the face, and limits the growth by assumption. A lack of deposition by the precursor alone, or a window's upper end, is therefore no sign that it's stable. In the other limit, if its carbon can also become graphite with no barrier, which may be too easy, the precursor alone first goes on depositing at 475 °C in rev-vdW-DF2. Only bare C atoms and chains become graphite, so any other fragments can jam the face, and delay that by over 100 K. Near or below the simulated amounts of C* and Cl*, DFT's layers rebuild the face or react, so their saturation is unsure, and a real face may go on reacting."}, {"member": "TiF4", "note": "TiF3 leaves as fast as its vapour pressure in the model allows at 375 to 400 °C in r²SCAN+rVV10; 325 to 350 °C in optB88-vdW. That rate is an upper bound, and the pressure can be several powers of ten off, so any etching, onset or end of growth there is unsure."}, {"member": "TiI4"}]}, {"quantity": "the lowest temperature at which one dose of the precursor by itself leaves a C atom a nm² in broken ligands, in K", "methods_and_checks": ["Our own mean-field simulations of thermal ALD on one face of the film, every 25 °C from 50 to 650 °C, with rate constants from plane-wave DFT: rev-vdW-DF2's structures and vibrations, and each functional's single points. Doses are 10 Pa of the precursor for 2 s and 100 Pa of each co-reactant for 10 s. optB88-vdW is close kin to rev-vdW-DF2, and RPBE has no dispersion, which can give a molecule a false barrier to landing. The model has only the film's own surface and buries free carbon only where a quantity says so, so it can miss the decomposition that ends a real window. It assumes that by-products never return, so that an uphill cycle can run, that a dose of Si or B limits itself, and that just one layer of a compound film can react in a cycle, and mixes freely. It also assumes that H and a co-reactant's own species don't crowd the precursor's, though in DFT's layers they do. Many windows rest on that, so a note gives rev-vdW-DF2's value with shared crowding where it differs. Each cycle has its own list of steps, whose choice can change a carbon-bearing precursor's growth hundreds of times, and decide whether there is any. A full layer can jam, since a step's products need their whole size in it, which can give a false lack of growth. Growth can be very sensitive to those sizes: making one residue 7% smaller cut one cycle's a hundredfold, and giving fragments that differ only in H their own sizes, in place of one, moved some onsets by over 200 K, in several functionals alike. Growth counts as the film's where it's near its composition, the precursor doesn't go on depositing with its residues, and no one foreign solid stays favoured, with over one atom a nm² of its foreign elements on the face, through all the doses (in unlimited growth, the precursor's) of the last cycle, or of most of the last ones where they swing. One usually is after some dose, so a real film may be impure. Growth doesn't count as self-limited where a longer dose of the precursor, or of a co-reactant with Al or Zn, was found to raise the deposit steeply, to several layers. All four functionals put every checked deposition from a halide, a carbonyl or RuO4 too far uphill, by about half of its enthalpy's mean size, so a lack of growth, or etching, may be false even where they agree. This model missed our pass mark against published processes (70% of each outcome right, and temperatures within 50 K, better than guessing their median and 75% in order). So did an earlier version, whose cases guided its changes. It ran at its own doses, on flat faces, and is fitted to no case, but wasn't built blind to any. Growth counted, self-limited or not, at any temperature that the paper tried, unless one foreign solid stayed favoured. The figures are rev-vdW-DF2's. Its new cases are too few for a pass. Of 6 processes that grew the metal, it grew it in 3, but all of those are just old cases with one more dose. In 6 that grew an oxide or a nitride, it grew no metal, but nothing else either. For 7 precursors, its temperatures of decomposition were a mean 219 K from the published ones (42% of the absolute temperature; +162 K with its sign), or 120 K (23%; +40 K) if their carbon can become graphite, against 85 K for guessing their median. Many of the published ones are only upper bounds, and one is disputed. On the old cases, which are no test of the changes, it grew the metal in 19 of the 24 that did (RPBE in 4, and rev-vdW-DF2 in 2 if every adsorbate crowds every other), and wrongly in 3 of the 11 that didn't. It was off by 78 K (16%; +58 K) in 18 lowest reported temperatures of growth, against 47 K for guessing, and by 267 K (50%; +255 K) in 8 of decomposition, or 126 K (24%; +37 K) with graphite, against 86 K. Temperatures outside 50 to 650 °C count as those ends, and without graphite 9 of the 15 precursors didn't decompose below 650 °C. Most of the processes that grew the metal burn the ligands of Ru, Rh or Ir, and none confirms the model's growth from a chloride, or of a silicide or an aluminide. The model also missed our pass mark on published processes for Co, Cu, Ni, Pt, W and four nitrides, with no silicide or aluminide among them. They were listed beforehand, but the model was then changed after runs on closely related cycles, and a few weren't calculated. In rev-vdW-DF2 it grew the metal in 13 of 15 that did (7 if every adsorbate crowds every other, and 4 in RPBE), though two of those were only a Cu precursor's own decomposition. The count stayed at 13 until more of nitrogen's steps were added, which made it 14, but that came after these results had been seen, so the gain is no test. It grew the metal in just 2 of 12 more that had been set aside as poorer tests. It grew a conducting nitride in 2 of 10 that did, and only from 450 °C. Of 28 that gave an oxide, another nitride or nothing, it wrongly grew the conductor in 11 (4 with that crowding), and nothing in 14. With O₂ or O₃ as the only co-reactant, all 12 processes of Co, Cu, Ni and W really gave oxides, but it gave the metal in 7. It was off by a mean 122 K (23% of the absolute temperature; +89 K with its sign) in 11 lowest reported temperatures of growth, most of all on the nitrides, against 79 K for guessing their median. In 11 temperatures of decomposition, many only bounds and none on Cu or Ni, it was off by 264 K (51%; +264 K), or 135 K (26%; +84 K) with graphite, against 66 K. Those figures count as 650 °C the 2 that didn't grow below that, and the 7 that didn't decompose (1 with graphite)."], "members": [{"member": "Ti(C6H6)2", "note": "Perhaps lower in rev-vdW-DF2, r²SCAN+rVV10 and optB88-vdW. The precursor's carbon has no sink in the model's main runs, so any that stays shuts the face, and limits the growth by assumption. A lack of deposition by the precursor alone, or a window's upper end, is therefore no sign that it's stable. In the other limit, if its carbon can also become graphite with no barrier, which may be too easy, the precursor alone first goes on depositing at 425 °C in rev-vdW-DF2. Only bare C atoms and chains become graphite, so any other fragments can jam the face, and delay that by over 100 K. Near or below the simulated amounts of C*, DFT's layers rebuild the face or react, so their saturation is unsure, and a real face may go on reacting.", "rev-vdW-DF2": 323.0, "r²SCAN+rVV10": 323.0, "optB88-vdW": 323.0}, {"member": "Ti(CH3)2Cp2", "note": "Perhaps lower in rev-vdW-DF2, r²SCAN+rVV10 and optB88-vdW. The precursor's carbon has no sink in the model's main runs, so any that stays shuts the face, and limits the growth by assumption. A lack of deposition by the precursor alone, or a window's upper end, is therefore no sign that it's stable. In the other limit, if its carbon can also become graphite with no barrier, which may be too easy, the precursor alone first goes on depositing at 475 °C in rev-vdW-DF2. Only bare C atoms and chains become graphite, so any other fragments can jam the face, and delay that by over 100 K.", "rev-vdW-DF2": 323.0, "r²SCAN+rVV10": 323.0, "optB88-vdW": 323.0}, {"member": "Ti(CH3)Cl3", "note": "Perhaps lower in rev-vdW-DF2, r²SCAN+rVV10 and optB88-vdW. The precursor's carbon has no sink in the model's main runs, so any that stays shuts the face, and limits the growth by assumption. A lack of deposition by the precursor alone, or a window's upper end, is therefore no sign that it's stable. In the other limit, if its carbon can also become graphite with no barrier, which may be too easy, the precursor alone first goes on depositing at 200 °C in rev-vdW-DF2. Only bare C atoms and chains become graphite, so any other fragments can jam the face, and delay that by over 100 K. Near or below the simulated amounts of C*, DFT's layers rebuild the face or react, so their saturation is unsure, and a real face may go on reacting.", "rev-vdW-DF2": 323.0, "r²SCAN+rVV10": 323.0, "optB88-vdW": 323.0}, {"member": "Ti(CH3CH(CH3)O)4", "note": "With shared crowding, 398 K. The precursor's carbon has no sink in the model's main runs, so any that stays shuts the face, and limits the growth by assumption. A lack of deposition by the precursor alone, or a window's upper end, is therefore no sign that it's stable. In the other limit, if its carbon can also become graphite with no barrier, which may be too easy, the precursor alone first goes on depositing at 650 °C in rev-vdW-DF2. Only bare C atoms and chains become graphite, so any other fragments can jam the face, and delay that by over 100 K. Near or below the simulated amounts of O*, DFT's layers rebuild the face or react, so their saturation is unsure, and a real face may go on reacting.", "rev-vdW-DF2": 373.0, "r²SCAN+rVV10": 398.0, "optB88-vdW": 398.0}, {"member": "Ti(N(CH3)2)2Cl2", "note": "With shared crowding, 398 K. Any metal from the precursor by itself grows at this compound face's rates, though it would soon cover the face, so such growth may be false. The precursor's carbon has no sink in the model's main runs, so any that stays shuts the face, and limits the growth by assumption. A lack of deposition by the precursor alone, or a window's upper end, is therefore no sign that it's stable. In the other limit, if its carbon can also become graphite with no barrier, which may be too easy, the precursor alone first goes on depositing at 225 °C in rev-vdW-DF2. Only bare C atoms and chains become graphite, so any other fragments can jam the face, and delay that by over 100 K. Near or below the simulated amounts of N*, DFT's layers rebuild the face or react, so their saturation is unsure, and a real face may go on reacting.", "rev-vdW-DF2": 373.0, "r²SCAN+rVV10": 423.0, "optB88-vdW": 423.0}, {"member": "Ti(N(CH3)2)3Cp", "note": "With shared crowding, 423 K. The precursor's carbon has no sink in the model's main runs, so any that stays shuts the face, and limits the growth by assumption. A lack of deposition by the precursor alone, or a window's upper end, is therefore no sign that it's stable. In the other limit, if its carbon can also become graphite with no barrier, which may be too easy, the precursor alone first goes on depositing at 575 °C in rev-vdW-DF2. Only bare C atoms and chains become graphite, so any other fragments can jam the face, and delay that by over 100 K.", "rev-vdW-DF2": 398.0, "r²SCAN+rVV10": 423.0, "optB88-vdW": 423.0}, {"member": "Ti(N(CH3)2)4", "note": "Perhaps lower in rev-vdW-DF2 and optB88-vdW. Any metal from the precursor by itself grows at this compound face's rates, though it would soon cover the face, so such growth may be false. The precursor's carbon has no sink in the model's main runs, so any that stays shuts the face, and limits the growth by assumption. A lack of deposition by the precursor alone, or a window's upper end, is therefore no sign that it's stable. In the other limit, if its carbon can also become graphite with no barrier, which may be too easy, the precursor alone first goes on depositing at 150 °C in rev-vdW-DF2. Only bare C atoms and chains become graphite, so any other fragments can jam the face, and delay that by over 100 K. Near or below the simulated amounts of N*, DFT's layers rebuild the face or react, so their saturation is unsure, and a real face may go on reacting.", "rev-vdW-DF2": 323.0, "r²SCAN+rVV10": 348.0, "optB88-vdW": 323.0}, {"member": "TiCpCl3", "note": "The precursor's carbon has no sink in the model's main runs, so any that stays shuts the face, and limits the growth by assumption. A lack of deposition by the precursor alone, or a window's upper end, is therefore no sign that it's stable. In the other limit, if its carbon can also become graphite with no barrier, which may be too easy, the precursor alone first goes on depositing at 475 °C in rev-vdW-DF2. Only bare C atoms and chains become graphite, so any other fragments can jam the face, and delay that by over 100 K. Near or below the simulated amounts of C* and Cl*, DFT's layers rebuild the face or react, so their saturation is unsure, and a real face may go on reacting.", "rev-vdW-DF2": 623.0, "r²SCAN+rVV10": 648.0}]}, {"quantity": "the lowest temperature at which the precursor by itself goes on depositing if its carbon can also become graphite with no barrier, in K", "methods_and_checks": ["Our own mean-field simulations of thermal ALD on one face of the film, every 25 °C from 50 to 650 °C, with rate constants from plane-wave DFT: rev-vdW-DF2's structures and vibrations, and each functional's single points. Doses are 10 Pa of the precursor for 2 s and 100 Pa of each co-reactant for 10 s. optB88-vdW is close kin to rev-vdW-DF2, and RPBE has no dispersion, which can give a molecule a false barrier to landing. The model has only the film's own surface and buries free carbon only where a quantity says so, so it can miss the decomposition that ends a real window. It assumes that by-products never return, so that an uphill cycle can run, that a dose of Si or B limits itself, and that just one layer of a compound film can react in a cycle, and mixes freely. It also assumes that H and a co-reactant's own species don't crowd the precursor's, though in DFT's layers they do. Many windows rest on that, so a note gives rev-vdW-DF2's value with shared crowding where it differs. Each cycle has its own list of steps, whose choice can change a carbon-bearing precursor's growth hundreds of times, and decide whether there is any. A full layer can jam, since a step's products need their whole size in it, which can give a false lack of growth. Growth can be very sensitive to those sizes: making one residue 7% smaller cut one cycle's a hundredfold, and giving fragments that differ only in H their own sizes, in place of one, moved some onsets by over 200 K, in several functionals alike. Growth counts as the film's where it's near its composition, the precursor doesn't go on depositing with its residues, and no one foreign solid stays favoured, with over one atom a nm² of its foreign elements on the face, through all the doses (in unlimited growth, the precursor's) of the last cycle, or of most of the last ones where they swing. One usually is after some dose, so a real film may be impure. Growth doesn't count as self-limited where a longer dose of the precursor, or of a co-reactant with Al or Zn, was found to raise the deposit steeply, to several layers. All four functionals put every checked deposition from a halide, a carbonyl or RuO4 too far uphill, by about half of its enthalpy's mean size, so a lack of growth, or etching, may be false even where they agree. This model missed our pass mark against published processes (70% of each outcome right, and temperatures within 50 K, better than guessing their median and 75% in order). So did an earlier version, whose cases guided its changes. It ran at its own doses, on flat faces, and is fitted to no case, but wasn't built blind to any. Growth counted, self-limited or not, at any temperature that the paper tried, unless one foreign solid stayed favoured. The figures are rev-vdW-DF2's. Its new cases are too few for a pass. Of 6 processes that grew the metal, it grew it in 3, but all of those are just old cases with one more dose. In 6 that grew an oxide or a nitride, it grew no metal, but nothing else either. For 7 precursors, its temperatures of decomposition were a mean 219 K from the published ones (42% of the absolute temperature; +162 K with its sign), or 120 K (23%; +40 K) if their carbon can become graphite, against 85 K for guessing their median. Many of the published ones are only upper bounds, and one is disputed. On the old cases, which are no test of the changes, it grew the metal in 19 of the 24 that did (RPBE in 4, and rev-vdW-DF2 in 2 if every adsorbate crowds every other), and wrongly in 3 of the 11 that didn't. It was off by 78 K (16%; +58 K) in 18 lowest reported temperatures of growth, against 47 K for guessing, and by 267 K (50%; +255 K) in 8 of decomposition, or 126 K (24%; +37 K) with graphite, against 86 K. Temperatures outside 50 to 650 °C count as those ends, and without graphite 9 of the 15 precursors didn't decompose below 650 °C. Most of the processes that grew the metal burn the ligands of Ru, Rh or Ir, and none confirms the model's growth from a chloride, or of a silicide or an aluminide. The model also missed our pass mark on published processes for Co, Cu, Ni, Pt, W and four nitrides, with no silicide or aluminide among them. They were listed beforehand, but the model was then changed after runs on closely related cycles, and a few weren't calculated. In rev-vdW-DF2 it grew the metal in 13 of 15 that did (7 if every adsorbate crowds every other, and 4 in RPBE), though two of those were only a Cu precursor's own decomposition. The count stayed at 13 until more of nitrogen's steps were added, which made it 14, but that came after these results had been seen, so the gain is no test. It grew the metal in just 2 of 12 more that had been set aside as poorer tests. It grew a conducting nitride in 2 of 10 that did, and only from 450 °C. Of 28 that gave an oxide, another nitride or nothing, it wrongly grew the conductor in 11 (4 with that crowding), and nothing in 14. With O₂ or O₃ as the only co-reactant, all 12 processes of Co, Cu, Ni and W really gave oxides, but it gave the metal in 7. It was off by a mean 122 K (23% of the absolute temperature; +89 K with its sign) in 11 lowest reported temperatures of growth, most of all on the nitrides, against 79 K for guessing their median. In 11 temperatures of decomposition, many only bounds and none on Cu or Ni, it was off by 264 K (51%; +264 K), or 135 K (26%; +84 K) with graphite, against 66 K. Those figures count as 650 °C the 2 that didn't grow below that, and the 7 that didn't decompose (1 with graphite)."], "members": [{"member": "Ti(C6H6)2", "note": "No temperature can be given in RPBE. The precursor's carbon has no sink in the model's main runs, so any that stays shuts the face, and limits the growth by assumption. A lack of deposition by the precursor alone, or a window's upper end, is therefore no sign that it's stable. In the other limit, if its carbon can also become graphite with no barrier, which may be too easy, the precursor alone first goes on depositing at 425 °C in rev-vdW-DF2. Only bare C atoms and chains become graphite, so any other fragments can jam the face, and delay that by over 100 K. Near or below the simulated amounts of C*, DFT's layers rebuild the face or react, so their saturation is unsure, and a real face may go on reacting.", "rev-vdW-DF2": 698.0, "r²SCAN+rVV10": 748.0, "optB88-vdW": 723.0}, {"member": "Ti(CH3)2Cp2", "note": "No temperature can be given in RPBE. The precursor's carbon has no sink in the model's main runs, so any that stays shuts the face, and limits the growth by assumption. A lack of deposition by the precursor alone, or a window's upper end, is therefore no sign that it's stable. In the other limit, if its carbon can also become graphite with no barrier, which may be too easy, the precursor alone first goes on depositing at 475 °C in rev-vdW-DF2. Only bare C atoms and chains become graphite, so any other fragments can jam the face, and delay that by over 100 K.", "rev-vdW-DF2": 748.0, "r²SCAN+rVV10": 748.0, "optB88-vdW": 723.0}, {"member": "Ti(CH3)Cl3", "note": "No temperature can be given in RPBE. The precursor's carbon has no sink in the model's main runs, so any that stays shuts the face, and limits the growth by assumption. A lack of deposition by the precursor alone, or a window's upper end, is therefore no sign that it's stable. In the other limit, if its carbon can also become graphite with no barrier, which may be too easy, the precursor alone first goes on depositing at 200 °C in rev-vdW-DF2. Only bare C atoms and chains become graphite, so any other fragments can jam the face, and delay that by over 100 K. Near or below the simulated amounts of C*, DFT's layers rebuild the face or react, so their saturation is unsure, and a real face may go on reacting.", "r²SCAN+rVV10": 523.0}, {"member": "Ti(CH3CH(CH3)O)4", "note": "No temperature can be given in r²SCAN+rVV10, optB88-vdW and RPBE. With shared crowding, none. The precursor's carbon has no sink in the model's main runs, so any that stays shuts the face, and limits the growth by assumption. A lack of deposition by the precursor alone, or a window's upper end, is therefore no sign that it's stable. In the other limit, if its carbon can also become graphite with no barrier, which may be too easy, the precursor alone first goes on depositing at 650 °C in rev-vdW-DF2. Only bare C atoms and chains become graphite, so any other fragments can jam the face, and delay that by over 100 K. Near or below the simulated amounts of O*, DFT's layers rebuild the face or react, so their saturation is unsure, and a real face may go on reacting."}, {"member": "Ti(N(CH3)2)2Cl2", "note": "No temperature can be given in RPBE. Any metal from the precursor by itself grows at this compound face's rates, though it would soon cover the face, so such growth may be false. The precursor's carbon has no sink in the model's main runs, so any that stays shuts the face, and limits the growth by assumption. A lack of deposition by the precursor alone, or a window's upper end, is therefore no sign that it's stable. In the other limit, if its carbon can also become graphite with no barrier, which may be too easy, the precursor alone first goes on depositing at 225 °C in rev-vdW-DF2. Only bare C atoms and chains become graphite, so any other fragments can jam the face, and delay that by over 100 K. Near or below the simulated amounts of N*, DFT's layers rebuild the face or react, so their saturation is unsure, and a real face may go on reacting.", "rev-vdW-DF2": 498.0, "r²SCAN+rVV10": 523.0, "optB88-vdW": 498.0}, {"member": "Ti(N(CH3)2)3Cp", "note": "No temperature can be given in RPBE. With shared crowding, none. The precursor's carbon has no sink in the model's main runs, so any that stays shuts the face, and limits the growth by assumption. A lack of deposition by the precursor alone, or a window's upper end, is therefore no sign that it's stable. In the other limit, if its carbon can also become graphite with no barrier, which may be too easy, the precursor alone first goes on depositing at 575 °C in rev-vdW-DF2. Only bare C atoms and chains become graphite, so any other fragments can jam the face, and delay that by over 100 K.", "rev-vdW-DF2": 848.0, "r²SCAN+rVV10": 773.0, "optB88-vdW": 723.0}, {"member": "Ti(N(CH3)2)4", "note": "No temperature can be given in RPBE. Any metal from the precursor by itself grows at this compound face's rates, though it would soon cover the face, so such growth may be false. The precursor's carbon has no sink in the model's main runs, so any that stays shuts the face, and limits the growth by assumption. A lack of deposition by the precursor alone, or a window's upper end, is therefore no sign that it's stable. In the other limit, if its carbon can also become graphite with no barrier, which may be too easy, the precursor alone first goes on depositing at 150 °C in rev-vdW-DF2. Only bare C atoms and chains become graphite, so any other fragments can jam the face, and delay that by over 100 K. Near or below the simulated amounts of N*, DFT's layers rebuild the face or react, so their saturation is unsure, and a real face may go on reacting.", "rev-vdW-DF2": 423.0, "r²SCAN+rVV10": 448.0, "optB88-vdW": 423.0}, {"member": "TiCpCl3", "note": "No temperature can be given in RPBE. The precursor's carbon has no sink in the model's main runs, so any that stays shuts the face, and limits the growth by assumption. A lack of deposition by the precursor alone, or a window's upper end, is therefore no sign that it's stable. In the other limit, if its carbon can also become graphite with no barrier, which may be too easy, the precursor alone first goes on depositing at 475 °C in rev-vdW-DF2. Only bare C atoms and chains become graphite, so any other fragments can jam the face, and delay that by over 100 K. Near or below the simulated amounts of C* and Cl*, DFT's layers rebuild the face or react, so their saturation is unsure, and a real face may go on reacting.", "rev-vdW-DF2": 748.0, "r²SCAN+rVV10": 773.0, "optB88-vdW": 723.0}]}, {"quantity": "the width of the film's window of self-limited growth up to 400 °C, in K (25 for each temperature in it)", "methods_and_checks": ["Our own mean-field simulations of thermal ALD on one face of the film, every 25 °C from 50 to 650 °C, with rate constants from plane-wave DFT: rev-vdW-DF2's structures and vibrations, and each functional's single points. Doses are 10 Pa of the precursor for 2 s and 100 Pa of each co-reactant for 10 s. optB88-vdW is close kin to rev-vdW-DF2, and RPBE has no dispersion, which can give a molecule a false barrier to landing. The model has only the film's own surface and buries free carbon only where a quantity says so, so it can miss the decomposition that ends a real window. It assumes that by-products never return, so that an uphill cycle can run, that a dose of Si or B limits itself, and that just one layer of a compound film can react in a cycle, and mixes freely. It also assumes that H and a co-reactant's own species don't crowd the precursor's, though in DFT's layers they do. Many windows rest on that, so a note gives rev-vdW-DF2's value with shared crowding where it differs. Each cycle has its own list of steps, whose choice can change a carbon-bearing precursor's growth hundreds of times, and decide whether there is any. A full layer can jam, since a step's products need their whole size in it, which can give a false lack of growth. Growth can be very sensitive to those sizes: making one residue 7% smaller cut one cycle's a hundredfold, and giving fragments that differ only in H their own sizes, in place of one, moved some onsets by over 200 K, in several functionals alike. Growth counts as the film's where it's near its composition, the precursor doesn't go on depositing with its residues, and no one foreign solid stays favoured, with over one atom a nm² of its foreign elements on the face, through all the doses (in unlimited growth, the precursor's) of the last cycle, or of most of the last ones where they swing. One usually is after some dose, so a real film may be impure. Growth doesn't count as self-limited where a longer dose of the precursor, or of a co-reactant with Al or Zn, was found to raise the deposit steeply, to several layers. All four functionals put every checked deposition from a halide, a carbonyl or RuO4 too far uphill, by about half of its enthalpy's mean size, so a lack of growth, or etching, may be false even where they agree. This model missed our pass mark against published processes (70% of each outcome right, and temperatures within 50 K, better than guessing their median and 75% in order). So did an earlier version, whose cases guided its changes. It ran at its own doses, on flat faces, and is fitted to no case, but wasn't built blind to any. Growth counted, self-limited or not, at any temperature that the paper tried, unless one foreign solid stayed favoured. The figures are rev-vdW-DF2's. Its new cases are too few for a pass. Of 6 processes that grew the metal, it grew it in 3, but all of those are just old cases with one more dose. In 6 that grew an oxide or a nitride, it grew no metal, but nothing else either. For 7 precursors, its temperatures of decomposition were a mean 219 K from the published ones (42% of the absolute temperature; +162 K with its sign), or 120 K (23%; +40 K) if their carbon can become graphite, against 85 K for guessing their median. Many of the published ones are only upper bounds, and one is disputed. On the old cases, which are no test of the changes, it grew the metal in 19 of the 24 that did (RPBE in 4, and rev-vdW-DF2 in 2 if every adsorbate crowds every other), and wrongly in 3 of the 11 that didn't. It was off by 78 K (16%; +58 K) in 18 lowest reported temperatures of growth, against 47 K for guessing, and by 267 K (50%; +255 K) in 8 of decomposition, or 126 K (24%; +37 K) with graphite, against 86 K. Temperatures outside 50 to 650 °C count as those ends, and without graphite 9 of the 15 precursors didn't decompose below 650 °C. Most of the processes that grew the metal burn the ligands of Ru, Rh or Ir, and none confirms the model's growth from a chloride, or of a silicide or an aluminide. The model also missed our pass mark on published processes for Co, Cu, Ni, Pt, W and four nitrides, with no silicide or aluminide among them. They were listed beforehand, but the model was then changed after runs on closely related cycles, and a few weren't calculated. In rev-vdW-DF2 it grew the metal in 13 of 15 that did (7 if every adsorbate crowds every other, and 4 in RPBE), though two of those were only a Cu precursor's own decomposition. The count stayed at 13 until more of nitrogen's steps were added, which made it 14, but that came after these results had been seen, so the gain is no test. It grew the metal in just 2 of 12 more that had been set aside as poorer tests. It grew a conducting nitride in 2 of 10 that did, and only from 450 °C. Of 28 that gave an oxide, another nitride or nothing, it wrongly grew the conductor in 11 (4 with that crowding), and nothing in 14. With O₂ or O₃ as the only co-reactant, all 12 processes of Co, Cu, Ni and W really gave oxides, but it gave the metal in 7. It was off by a mean 122 K (23% of the absolute temperature; +89 K with its sign) in 11 lowest reported temperatures of growth, most of all on the nitrides, against 79 K for guessing their median. In 11 temperatures of decomposition, many only bounds and none on Cu or Ni, it was off by 264 K (51%; +264 K), or 135 K (26%; +84 K) with graphite, against 66 K. Those figures count as 650 °C the 2 that didn't grow below that, and the 7 that didn't decompose (1 with graphite)."], "members": [{"member": "Ti(C6H6)2", "note": "The precursor's carbon has no sink in the model's main runs, so any that stays shuts the face, and limits the growth by assumption. A lack of deposition by the precursor alone, or a window's upper end, is therefore no sign that it's stable. In the other limit, if its carbon can also become graphite with no barrier, which may be too easy, the precursor alone first goes on depositing at 425 °C in rev-vdW-DF2. Only bare C atoms and chains become graphite, so any other fragments can jam the face, and delay that by over 100 K. Near or below the simulated amounts of C* and Si*, DFT's layers rebuild the face or react, so their saturation is unsure, and a real face may go on reacting.", "rev-vdW-DF2": 0.0, "r²SCAN+rVV10": 0.0, "optB88-vdW": 0.0, "RPBE": 0.0}, {"member": "Ti(CH3)2Cp2", "note": "The precursor's carbon has no sink in the model's main runs, so any that stays shuts the face, and limits the growth by assumption. A lack of deposition by the precursor alone, or a window's upper end, is therefore no sign that it's stable. In the other limit, if its carbon can also become graphite with no barrier, which may be too easy, the precursor alone first goes on depositing at 475 °C in rev-vdW-DF2. Only bare C atoms and chains become graphite, so any other fragments can jam the face, and delay that by over 100 K. Near or below the simulated amounts of Si*, DFT's layers rebuild the face or react, so their saturation is unsure, and a real face may go on reacting.", "rev-vdW-DF2": 0.0, "r²SCAN+rVV10": 0.0, "optB88-vdW": 0.0, "RPBE": 0.0}, {"member": "Ti(CH3)Cl3", "note": "The precursor's carbon has no sink in the model's main runs, so any that stays shuts the face, and limits the growth by assumption. A lack of deposition by the precursor alone, or a window's upper end, is therefore no sign that it's stable. In the other limit, if its carbon can also become graphite with no barrier, which may be too easy, the precursor alone first goes on depositing at 200 °C in rev-vdW-DF2. Only bare C atoms and chains become graphite, so any other fragments can jam the face, and delay that by over 100 K. TiCl3 leaves as fast as its vapour pressure in the model allows at 200 °C in r²SCAN+rVV10. That rate is an upper bound, and the pressure can be several powers of ten off, so any etching, onset or end of growth there is unsure. Up to 400 °C the film is etched as TiCl4 in only some functionals (300 °C in optB88-vdW), so that may be their error. Near or below the simulated amounts of C* and Si*, DFT's layers rebuild the face or react, so their saturation is unsure, and a real face may go on reacting.", "rev-vdW-DF2": 0.0, "r²SCAN+rVV10": 0.0, "optB88-vdW": 0.0, "RPBE": 0.0}, {"member": "Ti(CH3CH(CH3)O)4", "note": "The precursor's carbon has no sink in the model's main runs, so any that stays shuts the face, and limits the growth by assumption. A lack of deposition by the precursor alone, or a window's upper end, is therefore no sign that it's stable. In the other limit, if its carbon can also become graphite with no barrier, which may be too easy, the precursor alone first goes on depositing at 650 °C in rev-vdW-DF2. Only bare C atoms and chains become graphite, so any other fragments can jam the face, and delay that by over 100 K. Near or below the simulated amounts of O* and Si*, DFT's layers rebuild the face or react, so their saturation is unsure, and a real face may go on reacting.", "rev-vdW-DF2": 0.0, "r²SCAN+rVV10": 0.0, "optB88-vdW": 0.0, "RPBE": 0.0}, {"member": "Ti(N(CH3)2)2Cl2", "note": "Any metal from the precursor by itself grows at this compound face's rates, though it would soon cover the face, so such growth may be false. The precursor's carbon has no sink in the model's main runs, so any that stays shuts the face, and limits the growth by assumption. A lack of deposition by the precursor alone, or a window's upper end, is therefore no sign that it's stable. In the other limit, if its carbon can also become graphite with no barrier, which may be too easy, the precursor alone first goes on depositing at 225 °C in rev-vdW-DF2. Only bare C atoms and chains become graphite, so any other fragments can jam the face, and delay that by over 100 K. Near or below the simulated amounts of N* and Si*, DFT's layers rebuild the face or react, so their saturation is unsure, and a real face may go on reacting.", "rev-vdW-DF2": 0.0, "r²SCAN+rVV10": 0.0, "optB88-vdW": 0.0, "RPBE": 0.0}, {"member": "Ti(N(CH3)2)3Cp", "note": "The precursor's carbon has no sink in the model's main runs, so any that stays shuts the face, and limits the growth by assumption. A lack of deposition by the precursor alone, or a window's upper end, is therefore no sign that it's stable. In the other limit, if its carbon can also become graphite with no barrier, which may be too easy, the precursor alone first goes on depositing at 575 °C in rev-vdW-DF2. Only bare C atoms and chains become graphite, so any other fragments can jam the face, and delay that by over 100 K. Near or below the simulated amounts of Si*, DFT's layers rebuild the face or react, so their saturation is unsure, and a real face may go on reacting.", "rev-vdW-DF2": 0.0, "r²SCAN+rVV10": 0.0, "optB88-vdW": 0.0, "RPBE": 0.0}, {"member": "Ti(N(CH3)2)4", "note": "Any metal from the precursor by itself grows at this compound face's rates, though it would soon cover the face, so such growth may be false. The precursor's carbon has no sink in the model's main runs, so any that stays shuts the face, and limits the growth by assumption. A lack of deposition by the precursor alone, or a window's upper end, is therefore no sign that it's stable. In the other limit, if its carbon can also become graphite with no barrier, which may be too easy, the precursor alone first goes on depositing at 150 °C in rev-vdW-DF2. Only bare C atoms and chains become graphite, so any other fragments can jam the face, and delay that by over 100 K. Near or below the simulated amounts of N* and Si*, DFT's layers rebuild the face or react, so their saturation is unsure, and a real face may go on reacting.", "rev-vdW-DF2": 0.0, "r²SCAN+rVV10": 0.0, "optB88-vdW": 0.0, "RPBE": 0.0}, {"member": "TiBr4", "note": "Near or below the simulated amounts of Si*, DFT's layers rebuild the face or react, so their saturation is unsure, and a real face may go on reacting.", "rev-vdW-DF2": 0.0, "r²SCAN+rVV10": 0.0, "optB88-vdW": 0.0, "RPBE": 0.0}, {"member": "TiCl4", "note": "Near or below the simulated amounts of Si*, DFT's layers rebuild the face or react, so their saturation is unsure, and a real face may go on reacting.", "rev-vdW-DF2": 0.0, "r²SCAN+rVV10": 0.0, "optB88-vdW": 0.0, "RPBE": 0.0}, {"member": "TiCpCl3", "note": "The precursor's carbon has no sink in the model's main runs, so any that stays shuts the face, and limits the growth by assumption. A lack of deposition by the precursor alone, or a window's upper end, is therefore no sign that it's stable. In the other limit, if its carbon can also become graphite with no barrier, which may be too easy, the precursor alone first goes on depositing at 475 °C in rev-vdW-DF2. Only bare C atoms and chains become graphite, so any other fragments can jam the face, and delay that by over 100 K. Near or below the simulated amounts of C*, Cl* and Si*, DFT's layers rebuild the face or react, so their saturation is unsure, and a real face may go on reacting.", "rev-vdW-DF2": 0.0, "r²SCAN+rVV10": 0.0, "optB88-vdW": 0.0, "RPBE": 0.0}, {"member": "TiF4", "note": "TiF3 leaves as fast as its vapour pressure in the model allows at 375 to 450 °C in r²SCAN+rVV10; 325 to 350 °C in optB88-vdW. That rate is an upper bound, and the pressure can be several powers of ten off, so any etching, onset or end of growth there is unsure. Near or below the simulated amounts of Si*, DFT's layers rebuild the face or react, so their saturation is unsure, and a real face may go on reacting.", "rev-vdW-DF2": 0.0, "r²SCAN+rVV10": 0.0, "optB88-vdW": 0.0, "RPBE": 0.0}, {"member": "TiI4", "note": "Near or below the simulated amounts of Si*, DFT's layers rebuild the face or react, so their saturation is unsure, and a real face may go on reacting.", "rev-vdW-DF2": 0.0, "r²SCAN+rVV10": 0.0, "optB88-vdW": 0.0, "RPBE": 0.0}], "agreement": {"margin": 25.0, "all methods but RPBE": {"on_each_member's_sign": {"agree": 0, "disagree": 0, "too_close_to_tell": 12}, "on_each_pair's_order": {"agree": 0, "disagree": 0, "too_close_to_tell": 66}}, "all methods": {"on_each_member's_sign": {"agree": 0, "disagree": 0, "too_close_to_tell": 12}, "on_each_pair's_order": {"agree": 0, "disagree": 0, "too_close_to_tell": 66}}, "r²SCAN+rVV10 against rev-vdW-DF2": {"on_each_member's_sign": {"agree": 0, "disagree": 0, "too_close_to_tell": 12}, "on_each_pair's_order": {"agree": 0, "disagree": 0, "too_close_to_tell": 66}, "mean_difference": 0.0, "mean_absolute_difference_as_percent_of_the_mean_size": null, "mean_absolute_difference_in_changes_between_members_as_percent_of_their_mean_size": null}, "optB88-vdW against rev-vdW-DF2": {"on_each_member's_sign": {"agree": 0, "disagree": 0, "too_close_to_tell": 12}, "on_each_pair's_order": {"agree": 0, "disagree": 0, "too_close_to_tell": 66}, "mean_difference": 0.0, "mean_absolute_difference_as_percent_of_the_mean_size": null, "mean_absolute_difference_in_changes_between_members_as_percent_of_their_mean_size": null}, "RPBE against rev-vdW-DF2": {"on_each_member's_sign": {"agree": 0, "disagree": 0, "too_close_to_tell": 12}, "on_each_pair's_order": {"agree": 0, "disagree": 0, "too_close_to_tell": 66}, "mean_difference": 0.0, "mean_absolute_difference_as_percent_of_the_mean_size": null, "mean_absolute_difference_in_changes_between_members_as_percent_of_their_mean_size": null}}}]}